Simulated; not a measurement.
{"material": "F-43m CuI(110) on Pca2₁ ZrO₂(110)", "family": "junctions of semiconductors and insulators", "design": {"substrate": "ZrO2 Pca2_1", "film": "CuI", "fit": 1}, "method": "One abrupt interface between two stoichiometric slabs in vacuum, at 0 K, with the film strained to the substrate. Indices are on the axes of each space group's standard setting. Each crystal was relaxed beforehand in r²SCAN+rVV10 in VASP. The learned potential PET-MAD ranked its faces and endings, and with D3 chose the arrangement, and but for magnetic metals and some other magnets set the film's thinning and inner displacements and each slab's far face, which DFT holds as they are. r²SCAN+rVV10 in our DFT code (PAW, 480 eV, dipole correction) relaxed up to 6 Å on each side of the interface, and the same atoms of each slab alone, for up to three pairs of endings. The values are those of the pair with the highest work of separation less the cost of its two cuts, which is the potential's less what the bare slabs gain in DFT. Band edges are those of the unstrained bulk crystals in HSE06, plus any spin–orbit shift from r²SCAN in VASP, lined up by the atoms' potentials in each slab's middle, and followed to the interface along any field there.", "check_against_measurements": {"summary": "The valence offsets were compared with published measurements on 103 pairs, whatever face was measured, and the conduction offsets on 40, many of them derived from measured gaps. They were 0.91 and 0.93 eV off (root mean square). Half of the valence offsets were within 0.38 eV, but 19 missed by over 1 eV, and the worst by 3.9 eV. Sorted afterwards, those with a face that is said to be made neutral by a partly filled plane, or with a warning of a field, did no better than predicting no change, and those with a gap of over 6 eV were about 1.2 eV off. The work and the dipole are unchecked. About a fifth of the library was added after this comparison: most of its magnets, ordered alloys and semimetals, every crystal of over 24 atoms, and those with Pr, Nd or a noble gas.", "properties": {"valence offset": {"bar": "missed, with a mean error in a change of 0.92 eV, against a bar of 0.35 and 1.76 for predicting no change", "least_change_taken_as_resolved": "0.95 eV"}, "conduction offset": {"bar": "missed, with a mean error in a change of 0.70 eV, against a bar of 0.35 and 1.42 for predicting no change", "least_change_taken_as_resolved": "0.95 eV"}}}, "known_limit": "Our DFT code often warns that a k-mesh, which is shifted off Γ, lacks the crystal's symmetry. For 107 bulk crystals with that warning, the HSE06 gaps were within 0.1 eV of VASP's. Its effect on the slabs is untested.", "warnings": ["Nothing tests how far the two crystals would react in time, or whether this interface could be grown. Other faces, endings or oxygen contents can give very different values."], "caution": "Some of these results are doubtful; see the notes after them.", "substrate": {"formula": "ZrO2", "space_group": "Pca2_1", "lattice_lengths_A": [5.272, 5.064, 5.085], "face": "(110)", "cells_in_the_ending": 1, "outer_planes_before_relaxing": "ZrO₃, Zr at 0.4 Å, O at 0.9 Å, O at 1.3 Å", "on_the_relaxed_bare_face": "each element's outermost atom lies at a depth of 0.0 Å for O and 0.4 Å for Zr", "hse06_gap_eV": 5.5, "r2scan_rvv10_gap_without_spin_orbit_coupling_eV": 4.39, "spin_orbit_coupling_included": true, "bare_ionisation_energy_eV": 6.95, "bare_electron_affinity_eV": 1.45}, "film": {"formula": "CuI", "space_group": "F-43m", "lattice_lengths_A": [5.985, 5.985, 5.985], "face": "(110)", "cells_in_the_ending": 1, "outer_planes_before_relaxing": "CuI, CuI at 2.1 Å", "on_the_relaxed_bare_face": "each element's outermost atom lies at a depth of 0.0 Å for I and 1.3 Å for Cu", "note": "The lattice lengths are the unstrained crystal's, and the bare levels the strained film's.", "hse06_gap_eV": 2.56, "r2scan_rvv10_gap_without_spin_orbit_coupling_eV": 1.67, "spin_orbit_coupling_included": true, "bare_ionisation_energy_eV": 5.41, "bare_electron_affinity_eV": 2.85}, "fit": "3 cells of CuI(110) on 2 of ZrO₂(110), with [1-1-2] along [1-10], in 74.3 Å² and 174 atoms; the film is strained by −0.3% and −1.9% in the plane and +1.1% along its normal", "values": {"valence_offset_eV": 2.77, "conduction_offset_eV": -0.18, "work_of_separation_J_per_m2": 0.62, "shortest_distance_across_A": 1.87, "interface_dipole_eV": 1.23, "alignment": "straddling (type I), with the lower conduction edge in CuI and the higher valence edge in CuI"}, "standard_errors": {}, "definitions": {"valence_offset_eV": "The film's valence edge less the substrate's.", "conduction_offset_eV": "The film's conduction edge less the substrate's.", "work_of_separation_J_per_m2": "The energy to part the interface into two relaxed slabs, with the film still strained.", "shortest_distance_across_A": "The shortest distance between an atom of the substrate and one of the film.", "interface_dipole_eV": "How far joining raises the film's levels against the substrate's, from where a common vacuum level puts them."}, "search": ["the learned potential PET-MAD, with D3's dispersion, relaxed 64 placings of 2 pairs of endings, and has a work of separation of 0.66 J/m² for this one", "ZrO₂ ends, before relaxing and in one cell of its face, in ZrO₃, Zr at 0.4 Å, O at 0.9 Å, O at 1.3 Å", "CuI ends, before relaxing and in one cell of its face, in CuI, CuI at 2.1 Å"], "other_endings": ["in the same DFT with ZrO₂ ending in O, Zr₂O at 0.6 Å, O₂ at 0.9 Å, ZrO₃ at 2.4 Å, which ranks 0.19 J/m² behind: valence offset +2.52 eV, conduction offset −0.42 eV, dipole +0.88 eV and work of separation 0.57 J/m², with a bare ionisation energy of 7.06 eV for ZrO₂ and Cu–O nearest across (its joined cell's furthest atom, of Cu, moved 1.81 Å; less sure, for a rearranged joined cell, a rearranged bare slab and the start of a reaction or of mixing)"], "bonding": "shortest distance across 1.87 Å (Cu–O, the film's atom first); contacts within 1.17 times their covalent radii and 0.7 Å of both atoms' shortest: Cu–O 4.0 per nm² at 1.87–1.97 Å, I–Zr 4.0 per nm² at 3.05–3.33 Å", "structure": {"cell_A": [[0.0, 7.31, 0.0], [-10.171, 0.0, 0.0], [0.0, 0.0, 50.4]], "symbols": "O O O Zr Zr O O Zr Zr O O O O O O Zr Zr O O Zr Zr O O O O O O Zr Zr O O Zr Zr O O O O O O Zr Zr O O Zr Zr O O O O O O Zr Zr O O Zr Zr O O O O O O Zr Zr O O Zr Zr O O O O O O Zr Zr O O Zr Zr O O O O O O Zr Zr O O Zr Zr O O O O O O Zr Zr O O Zr Zr O O O O O O Zr Zr O O Zr Zr O O O Cu I Cu I Cu I Cu I Cu I Cu I Cu I Cu I Cu I Cu I Cu I Cu I Cu I Cu I Cu I Cu I Cu I Cu I Cu I Cu I Cu I Cu I Cu I Cu I Cu I Cu I Cu I", "substrate_atoms": 120, "positions_from_the_learned_potential_A": [[-3.87, 3.36, 7.04], [-1.64, 0.46, 7.07], [-1.23, 3.26, 7.24], [-5.05, 4.95, 7.48], [-5.15, 1.58, 7.52], [-4.23, 6.87, 7.58], [-1.77, 5.37, 8.4], [-2.53, 3.38, 8.82], [-2.52, 7.21, 8.83], [-3.81, 1.69, 9.15], [-4.31, 4.56, 9.26], [-1.24, 1.62, 9.27], [-3.82, 6.86, 10.64], [-1.82, 3.97, 10.69], [-1.27, 6.76, 10.8], [-5.06, 1.26, 10.95], [-5.1, 5.09, 11.1], [-4.37, 3.1, 11.55], [-1.83, 1.59, 12.0], [-2.53, 6.93, 12.52], [-2.53, 3.4, 12.64], [-3.81, 5.25, 12.77], [-4.38, 0.7, 12.86], [-1.27, 5.11, 12.9], [-3.81, 3.08, 14.31], [-1.83, 0.18, 14.35], [-1.27, 2.94, 14.44], [-5.08, 4.8, 14.57], [-5.08, 1.26, 14.69], [-4.38, 6.6, 15.2], [-1.83, 5.1, 15.66], [-2.53, 3.13, 16.17], [-2.53, 6.9, 16.29], [-3.81, 1.45, 16.42], [-4.38, 4.2, 16.51], [-1.27, 1.31, 16.55], [-3.81, 6.58, 17.96], [-1.83, 3.69, 18.0], [-1.27, 6.45, 18.09], [-5.08, 0.99, 18.22], [-5.08, 4.77, 18.34], [-4.38, 2.8, 18.86], [-1.83, 1.28, 19.31], [-2.56, 6.62, 19.78], [-2.53, 3.11, 19.88], [-3.82, 4.94, 20.07], [-4.37, 0.39, 20.19], [-1.28, 4.84, 20.21], [-3.79, 2.73, 21.56], [-1.76, 7.12, 21.61], [-1.26, 2.68, 21.64], [-5.07, 4.48, 21.94], [-5.09, 0.94, 22.04], [-4.28, 6.27, 22.51], [-1.73, 4.77, 23.17], [-2.57, 2.76, 23.28], [-2.49, 6.75, 23.45], [-3.76, 1.1, 23.6], [-4.27, 3.79, 23.72], [-1.3, 1.1, 23.78], [-8.96, 3.36, 7.04], [-6.73, 0.46, 7.07], [-6.32, 3.26, 7.24], [-10.13, 4.95, 7.48], [-0.07, 1.58, 7.52], [-9.32, 6.87, 7.58], [-6.86, 5.37, 8.4], [-7.62, 3.38, 8.82], [-7.6, 7.21, 8.83], [-8.89, 1.69, 9.15], [-9.4, 4.56, 9.26], [-6.33, 1.62, 9.27], [-8.91, 6.86, 10.64], [-6.91, 3.97, 10.69], [-6.36, 6.76, 10.8], [-10.14, 1.26, 10.95], [-0.02, 5.09, 11.1], [-9.46, 3.1, 11.55], [-6.92, 1.59, 12.0], [-7.62, 6.93, 12.52], [-7.62, 3.4, 12.64], [-8.9, 5.25, 12.77], [-9.46, 0.7, 12.86], [-6.36, 5.11, 12.9], [-8.9, 3.08, 14.31], [-6.92, 0.18, 14.35], [-6.36, 2.94, 14.44], [-10.16, 4.8, 14.57], [-10.16, 1.26, 14.69], [-9.46, 6.6, 15.2], [-6.92, 5.1, 15.66], [-7.62, 3.13, 16.17], [-7.62, 6.9, 16.29], [-8.9, 1.45, 16.42], [-9.46, 4.2, 16.51], [-6.36, 1.31, 16.55], [-8.9, 6.58, 17.96], [-6.92, 3.69, 18.0], [-6.36, 6.45, 18.09], [-10.16, 0.99, 18.22], [-10.16, 4.77, 18.34], [-9.46, 2.8, 18.86], [-6.9, 1.3, 19.34], [-7.62, 6.62, 19.78], [-7.62, 3.11, 19.93], [-8.91, 4.98, 20.05], [-9.4, 0.46, 20.17], [-6.37, 4.8, 20.23], [-8.88, 2.93, 21.65], [-6.86, 7.11, 21.65], [-6.37, 2.63, 21.8], [-0.02, 4.54, 21.93], [-10.16, 1.03, 21.99], [-9.46, 6.33, 22.48], [-6.78, 4.84, 23.18], [-7.66, 2.86, 23.46], [-7.67, 6.68, 23.46], [-8.79, 1.19, 23.44], [-9.29, 3.97, 23.94], [-6.38, 0.89, 23.96], [-3.97, 3.48, 42.06], [-2.66, 5.26, 43.36], [-3.16, 6.45, 41.18], [-5.85, 6.55, 41.04], [-3.4, 2.97, 39.07], [-2.57, 5.41, 38.88], [-3.42, 6.68, 36.81], [-6.0, 6.69, 36.81], [-3.42, 3.02, 34.67], [-2.61, 5.48, 34.67], [-3.42, 6.68, 32.53], [-6.0, 6.69, 32.53], [-3.37, 2.99, 30.33], [-2.59, 5.47, 30.44], [-3.32, 6.87, 28.42], [-5.88, 6.77, 28.2], [-4.17, 4.37, 25.51], [-2.3, 5.7, 26.33], [-0.58, 5.92, 42.06], [-9.44, 0.39, 43.36], [-9.94, 1.58, 41.18], [-2.46, 1.68, 41.04], [-0.01, 5.41, 39.07], [-9.35, 0.54, 38.88], [-0.03, 1.81, 36.81], [-2.61, 1.82, 36.81], [-0.03, 5.46, 34.67], [-9.39, 0.6, 34.67], [-0.03, 1.81, 32.53], [-2.61, 1.82, 32.53], [-0.01, 5.37, 30.32], [-9.36, 0.51, 30.45], [-0.12, 1.65, 28.36], [-2.63, 1.97, 28.12], [-9.42, 5.18, 25.35], [-9.13, 0.13, 26.38], [-7.36, 1.05, 42.06], [-6.05, 2.83, 43.36], [-6.55, 4.01, 41.18], [-9.24, 4.11, 41.04], [-6.79, 0.53, 39.07], [-5.96, 2.97, 38.88], [-6.81, 4.24, 36.81], [-9.39, 4.26, 36.81], [-6.81, 0.59, 34.67], [-6.0, 3.04, 34.67], [-6.81, 4.24, 32.53], [-9.39, 4.26, 32.53], [-6.78, 0.59, 30.34], [-5.97, 3.05, 30.43], [-6.96, 4.45, 28.5], [-9.46, 4.08, 28.25], [-6.49, 0.58, 25.9], [-6.26, 3.21, 26.33]], "relaxed_positions_A": [[-3.87, 3.36, 7.04], [-1.64, 0.46, 7.07], [-1.23, 3.26, 7.24], [-5.05, 4.95, 7.48], [-5.15, 1.58, 7.52], [-4.23, 6.87, 7.58], [-1.77, 5.37, 8.4], [-2.53, 3.38, 8.82], [-2.52, 7.21, 8.83], [-3.81, 1.69, 9.15], [-4.31, 4.56, 9.26], [-1.24, 1.62, 9.27], [-3.82, 6.86, 10.64], [-1.82, 3.97, 10.69], [-1.27, 6.76, 10.8], [-5.06, 1.26, 10.95], [-5.1, 5.09, 11.1], [-4.37, 3.1, 11.55], [-1.83, 1.59, 12.0], [-2.53, 6.93, 12.52], [-2.53, 3.4, 12.64], [-3.81, 5.25, 12.77], [-4.38, 0.7, 12.86], [-1.27, 5.11, 12.9], [-3.81, 3.08, 14.31], [-1.83, 0.18, 14.35], [-1.27, 2.94, 14.44], [-5.08, 4.8, 14.57], [-5.08, 1.26, 14.69], [-4.38, 6.6, 15.2], [-1.83, 5.1, 15.66], [-2.53, 3.13, 16.17], [-2.53, 6.9, 16.29], [-3.81, 1.45, 16.42], [-4.38, 4.2, 16.51], [-1.27, 1.31, 16.55], [-3.81, 6.58, 17.96], [-1.83, 3.69, 18.0], [-1.27, 6.45, 18.09], [-5.08, 0.99, 18.22], [-5.08, 4.77, 18.34], [-4.38, 2.8, 18.86], [-1.83, 1.28, 19.3], [-2.56, 6.62, 19.8], [-2.53, 3.11, 19.9], [-3.81, 4.94, 20.06], [-4.37, 0.39, 20.19], [-1.27, 4.83, 20.21], [-3.8, 2.74, 21.56], [-1.74, 7.11, 21.61], [-1.26, 2.68, 21.65], [-5.07, 4.48, 21.95], [-5.09, 0.94, 22.06], [-4.28, 6.27, 22.51], [-1.73, 4.77, 23.16], [-2.56, 2.77, 23.31], [-2.49, 6.75, 23.47], [-3.76, 1.1, 23.6], [-4.28, 3.78, 23.72], [-1.29, 1.09, 23.77], [-8.96, 3.36, 7.04], [-6.73, 0.46, 7.07], [-6.32, 3.26, 7.24], [-10.13, 4.95, 7.48], [-0.07, 1.58, 7.52], [-9.32, 6.87, 7.58], [-6.86, 5.37, 8.4], [-7.62, 3.38, 8.82], [-7.6, 7.21, 8.83], [-8.89, 1.69, 9.15], [-9.4, 4.56, 9.26], [-6.33, 1.62, 9.27], [-8.91, 6.86, 10.64], [-6.91, 3.97, 10.69], [-6.36, 6.76, 10.8], [-10.14, 1.26, 10.95], [-0.02, 5.09, 11.1], [-9.46, 3.1, 11.55], [-6.92, 1.59, 12.0], [-7.62, 6.93, 12.52], [-7.62, 3.4, 12.64], [-8.9, 5.25, 12.77], [-9.46, 0.7, 12.86], [-6.36, 5.11, 12.9], [-8.9, 3.08, 14.31], [-6.92, 0.18, 14.35], [-6.36, 2.94, 14.44], [-10.16, 4.8, 14.57], [-10.16, 1.26, 14.69], [-9.46, 6.6, 15.2], [-6.92, 5.1, 15.66], [-7.62, 3.13, 16.17], [-7.62, 6.9, 16.29], [-8.9, 1.45, 16.42], [-9.46, 4.2, 16.51], [-6.36, 1.31, 16.55], [-8.9, 6.58, 17.96], [-6.92, 3.69, 18.0], [-6.36, 6.45, 18.09], [-10.16, 0.99, 18.22], [-10.16, 4.77, 18.34], [-9.46, 2.8, 18.86], [-6.9, 1.3, 19.33], [-7.62, 6.63, 19.8], [-7.63, 3.11, 19.95], [-8.91, 4.98, 20.04], [-9.4, 0.46, 20.17], [-6.36, 4.79, 20.22], [-8.89, 2.93, 21.65], [-6.86, 7.11, 21.65], [-6.38, 2.63, 21.8], [-0.03, 4.55, 21.94], [-10.16, 1.03, 22.0], [-9.45, 6.33, 22.49], [-6.79, 4.83, 23.17], [-7.65, 2.87, 23.48], [-7.67, 6.68, 23.5], [-8.77, 1.19, 23.45], [-9.3, 3.98, 23.93], [-6.36, 0.87, 23.96], [-3.96, 3.48, 42.07], [-2.64, 5.26, 43.37], [-3.14, 6.45, 41.19], [-5.83, 6.55, 41.05], [-3.38, 2.97, 39.07], [-2.55, 5.41, 38.88], [-3.4, 6.68, 36.81], [-5.98, 6.69, 36.81], [-3.4, 3.02, 34.67], [-2.59, 5.47, 34.67], [-3.4, 6.68, 32.53], [-5.98, 6.69, 32.53], [-3.34, 2.98, 30.33], [-2.58, 5.46, 30.44], [-3.33, 6.87, 28.47], [-5.89, 6.76, 28.19], [-4.22, 4.32, 25.53], [-2.38, 5.69, 26.32], [-0.57, 5.92, 42.07], [-9.42, 0.39, 43.37], [-9.92, 1.57, 41.19], [-2.44, 1.67, 41.05], [0.01, 5.4, 39.07], [-9.33, 0.53, 38.88], [-0.01, 1.8, 36.81], [-2.59, 1.82, 36.81], [-0.01, 5.46, 34.67], [-9.37, 0.6, 34.67], [-0.01, 1.8, 32.53], [-2.59, 1.82, 32.53], [-0.0, 5.38, 30.35], [-9.35, 0.52, 30.45], [-0.12, 1.66, 28.38], [-2.64, 1.97, 28.08], [-9.43, 5.13, 25.4], [-9.15, 0.11, 26.38], [-7.35, 1.04, 42.07], [-6.03, 2.82, 43.37], [-6.53, 4.01, 41.19], [-9.22, 4.11, 41.05], [-6.77, 0.53, 39.07], [-5.94, 2.97, 38.88], [-6.79, 4.24, 36.81], [-9.37, 4.25, 36.81], [-6.79, 0.58, 34.67], [-5.98, 3.04, 34.67], [-6.79, 4.24, 32.53], [-9.37, 4.25, 32.53], [-6.77, 0.59, 30.36], [-5.95, 3.04, 30.43], [-6.98, 4.46, 28.58], [-9.48, 4.1, 28.24], [-6.49, 0.6, 25.91], [-6.33, 3.21, 26.33]], "largest_force_eV_per_A": 0.059}, "notes_on_the_results": {"warnings": ["The joined cell has rearranged, moving an atom of Cu in CuI by 1.7 Å, and another search could end elsewhere.", "Alone, the slab of CuI has rearranged, moving an atom of Cu by 1.3 Å. Its bare levels are that slab's, and the work is measured against it."]}, "run_times": ["structure search with the learned potential PET-MAD and D3 (174 atoms): 363 s on 16 vCPUs (Intel Xeon).", "r²SCAN+rVV10 potentials and edges of a bulk crystal in our DFT code, 2 runs (2 to 12 atoms): 8 to 13 s each on 16 vCPUs (Intel Xeon).", "HSE06 band edges of a bulk crystal in our DFT code, 2 runs (2 to 12 atoms): 7 to 8 s each on 16 vCPUs (AMD EPYC).", "r²SCAN+rVV10 relaxation of a slab in our DFT code, 5 runs (54 to 174 atoms): 45 to 887 s each on 16 vCPUs (AMD EPYC, Intel Xeon).", "r²SCAN+rVV10 single point of a slab in our DFT code, 5 runs (54 to 174 atoms): 47 to 550 s each on 16 vCPUs (AMD EPYC)."]}